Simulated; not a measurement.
{"material": "Fd-3m La₂Zr₂O₇(110) on F-43m ScAuSn(110)", "family": "junctions of semiconductors and insulators", "design": {"substrate": "ScAuSn", "film": "La2Zr2O7", "fit": 1}, "method": "One abrupt interface between two stoichiometric slabs in vacuum, at 0 K, with the film strained to the substrate. Indices are on the axes of each space group's standard setting. Each crystal was relaxed beforehand in r²SCAN+rVV10 in VASP. The learned potential PET-MAD ranked its faces and endings, and with D3 chose the arrangement, and but for magnetic metals and some other magnets set the film's thinning and inner displacements and each slab's far face, which DFT holds as they are. r²SCAN+rVV10 in our DFT code (PAW, 480 eV, dipole correction) relaxed up to 6 Å on each side of the interface, and the same atoms of each slab alone, for up to three pairs of endings. The values are those of the pair with the highest work of separation less the cost of its two cuts, which is the potential's less what the bare slabs gain in DFT. Band edges are those of the unstrained bulk crystals in HSE06, plus any spin–orbit shift from r²SCAN in VASP, lined up by the atoms' potentials in each slab's middle, and followed to the interface along any field there.", "check_against_measurements": {"summary": "The valence offsets were compared with published measurements on 103 pairs, whatever face was measured, and the conduction offsets on 40, many of them derived from measured gaps. They were 0.91 and 0.93 eV off (root mean square). Half of the valence offsets were within 0.38 eV, but 19 missed by over 1 eV, and the worst by 3.9 eV. Sorted afterwards, those with a face that is said to be made neutral by a partly filled plane, or with a warning of a field, did no better than predicting no change, and those with a gap of over 6 eV were about 1.2 eV off. The work and the dipole are unchecked. About a fifth of the library was added after this comparison: most of its magnets, ordered alloys and semimetals, every crystal of over 24 atoms, and those with Pr, Nd or a noble gas.", "properties": {"valence offset": {"bar": "missed, with a mean error in a change of 0.92 eV, against a bar of 0.35 and 1.76 for predicting no change", "least_change_taken_as_resolved": "0.95 eV"}, "conduction offset": {"bar": "missed, with a mean error in a change of 0.70 eV, against a bar of 0.35 and 1.42 for predicting no change", "least_change_taken_as_resolved": "0.95 eV"}}}, "known_limit": "Our DFT code often warns that a k-mesh, which is shifted off Γ, lacks the crystal's symmetry. For 107 bulk crystals with that warning, the HSE06 gaps were within 0.1 eV of VASP's. Its effect on the slabs is untested.", "warnings": ["Nothing tests how far the two crystals would react in time, or whether this interface could be grown. Other faces, endings or oxygen contents can give very different values."], "caution": "Some of these results are doubtful; see the notes after them.", "substrate": {"formula": "ScAuSn", "space_group": "F-43m", "lattice_lengths_A": [6.45, 6.45, 6.45], "face": "(110)", "cells_in_the_ending": 1, "outer_planes_before_relaxing": "ScAuSn, ScAuSn at 2.3 Å", "on_the_relaxed_bare_face": "each element's outermost atom lies at a depth of 0.0 Å for Sn, 0.3 Å for Sc and 0.3 Å for Au", "hse06_gap_eV": 0.16, "r2scan_rvv10_gap_without_spin_orbit_coupling_eV": 0.22, "spin_orbit_coupling_included": true, "bare_ionisation_energy_eV": 4.15, "bare_electron_affinity_eV": 3.99}, "film": {"formula": "La2Zr2O7", "space_group": "Fd-3m", "lattice_lengths_A": [10.784, 10.784, 10.784], "face": "(110)", "cells_in_the_ending": 1, "outer_planes_before_relaxing": "O₂, LaZr at 0.3 Å, O₂ at 0.7 Å, La₂Zr₂O₆ at 2.2 Å (the cut goes through a plane of O₄, and leaves it partly filled, with O₂)", "on_the_relaxed_bare_face": "each element's outermost atom lies at a depth of 0.0 Å for O, 0.2 Å for La and 0.3 Å for Zr", "note": "The lattice lengths are the unstrained crystal's, and the bare levels the strained film's.", "hse06_gap_eV": 5.55, "r2scan_rvv10_gap_without_spin_orbit_coupling_eV": 4.49, "spin_orbit_coupling_included": true, "bare_ionisation_energy_eV": 6.65, "bare_electron_affinity_eV": 1.1}, "fit": "1 cell of La₂Zr₂O₇(110) on 3 of ScAuSn(110), with [1-10] along [1-1-2], in 88.2 Å² and 200 atoms; the film is strained by +3.6% and +3.6% in the plane and −2.2% along its normal", "values": {"valence_offset_eV": -4.28, "conduction_offset_eV": 1.11, "work_of_separation_J_per_m2": 1.43, "shortest_distance_across_A": 1.95, "interface_dipole_eV": -1.79, "alignment": "straddling (type I), with the lower conduction edge in ScAuSn and the higher valence edge in ScAuSn"}, "standard_errors": {}, "definitions": {"valence_offset_eV": "The film's valence edge less the substrate's.", "conduction_offset_eV": "The film's conduction edge less the substrate's.", "work_of_separation_J_per_m2": "The energy to part the interface into two relaxed slabs, with the film still strained.", "shortest_distance_across_A": "The shortest distance between an atom of the substrate and one of the film.", "interface_dipole_eV": "How far joining raises the film's levels against the substrate's, from where a common vacuum level puts them."}, "search": ["the learned potential PET-MAD, with D3's dispersion, relaxed 32 placings, and has a work of separation of 1.48 J/m² for this one", "ScAuSn ends, before relaxing and in one cell of its face, in ScAuSn, ScAuSn at 2.3 Å", "La₂Zr₂O₇ ends, before relaxing and in one cell of its face, in O₂, LaZr at 0.3 Å, O₂ at 0.7 Å, La₂Zr₂O₆ at 2.2 Å (the cut goes through a plane of O₄, and leaves it partly filled, with O₂)"], "other_endings": [], "bonding": "shortest distance across 1.95 Å (O–Sc, the film's atom first); contacts within 1.17 times their covalent radii and 0.7 Å of both atoms' shortest: O–Sc 5.7 per nm² at 1.95–2.06 Å, Zr–Au 1.1 per nm² at 2.82 Å, La–Sn 2.3 per nm² at 3.24–3.71 Å, La–Au 5.7 per nm² at 3.26–3.85 Å, Zr–Sn 2.3 per nm² at 3.29–3.41 Å", "structure": {"cell_A": [[4.561, 6.45, 0.0], [-9.121, 6.45, 0.0], [0.0, 0.0, 56.0]], "symbols": "Sc Au Sn Sc Au Sn Sc Au Sn Sc Au Sn Sc Au Sn Sc Au Sn Sc Au Sn Sc Au Sn Sc Au Sn Sc Au Sn Sc Au Sn Sc Au Sn Sc Au Sn Sc Au Sn Sc Au Sn Sc Au Sn Sc Au Sn Sc Au Sn Sc Au Sn Sc Au Sn Sc Au Sn Sc Au Sn Sc Au Sn Sc Au Sn Sc Au Sn Sc Au Sn Sc Au Sn Sc Au Sn Sc Au Sn Sc Au Sn O O La Zr O O La La Zr Zr O O O O O O O O O O La La Zr Zr O O O O La La Zr Zr O O O O O O O O O O La La Zr Zr O O O O La La Zr Zr O O O O O O O O O O La La Zr Zr O O O O La La Zr Zr O O O O O O O O O O La La Zr Zr O O O O La La Zr Zr O O O O O O O O La Zr O O", "substrate_atoms": 90, "positions_from_the_learned_potential_A": [[-2.28, 9.73, 7.82], [-4.56, 11.41, 7.77], [-2.29, 6.58, 7.49], [-4.56, 6.45, 9.98], [-2.28, 8.03, 10.01], [-4.56, 9.65, 9.99], [-2.28, 9.67, 12.28], [-4.56, 11.29, 12.28], [-2.28, 6.45, 12.28], [-0.0, 6.45, 14.56], [-2.28, 8.06, 14.56], [-4.56, 9.67, 14.56], [-2.28, 9.67, 16.84], [-4.56, 4.84, 16.84], [-2.28, 6.45, 16.84], [-4.56, 6.45, 19.12], [-2.28, 8.06, 19.12], [-0.0, 9.67, 19.12], [-2.28, 9.67, 21.4], [-4.56, 11.29, 21.4], [-2.28, 6.45, 21.4], [-4.56, 6.45, 23.68], [-2.28, 8.06, 23.68], [-4.56, 9.67, 23.68], [-2.28, 9.66, 26.02], [-4.48, 11.31, 26.08], [-2.37, 6.46, 26.05], [-4.38, 6.58, 29.59], [-2.33, 8.07, 28.37], [-4.45, 9.75, 28.55], [2.28, 3.28, 7.82], [-0.0, 4.96, 7.77], [-6.85, 6.58, 7.49], [0.0, 0.0, 9.98], [-6.84, 8.03, 10.01], [-0.0, 3.2, 9.99], [2.28, 3.22, 12.28], [0.0, 4.84, 12.28], [-6.84, 6.45, 12.28], [-4.56, 6.45, 14.56], [-6.84, 8.06, 14.56], [0.0, 3.22, 14.56], [2.28, 3.22, 16.84], [-4.56, 11.29, 16.84], [-6.84, 6.45, 16.84], [0.0, 0.0, 19.12], [-6.84, 8.06, 19.12], [-4.56, 9.67, 19.12], [2.28, 3.22, 21.4], [0.0, 4.84, 21.4], [-6.84, 6.45, 21.4], [0.0, 0.0, 23.68], [-6.84, 8.06, 23.68], [0.0, 3.22, 23.68], [2.34, 3.39, 25.82], [-0.01, 4.86, 26.01], [-6.77, 6.44, 25.91], [-7.79, 5.93, 28.8], [-6.57, 8.33, 27.95], [-0.13, 2.07, 27.22], [-2.28, 3.28, 7.82], [-4.56, 4.96, 7.77], [2.28, 6.58, 7.49], [0.0, 6.45, 9.98], [2.28, 8.03, 10.01], [-0.0, 9.65, 9.99], [-2.28, 3.22, 12.28], [-4.56, 4.84, 12.28], [2.28, 6.45, 12.28], [4.56, 6.45, 14.56], [-2.28, 1.61, 14.56], [-4.56, 3.22, 14.56], [-2.28, 3.22, 16.84], [-0.0, 4.84, 16.84], [2.28, 6.45, 16.84], [0.0, 6.45, 19.12], [-2.28, 1.61, 19.12], [-0.0, 3.22, 19.12], [-2.28, 3.22, 21.4], [-4.56, 4.84, 21.4], [2.28, 6.45, 21.4], [0.0, 6.45, 23.68], [2.28, 8.06, 23.68], [-4.56, 3.22, 23.68], [-2.34, 3.29, 25.84], [-4.58, 4.83, 25.93], [2.4, 6.52, 26.06], [0.08, 7.14, 27.72], [-2.31, 3.11, 28.63], [-4.95, 3.69, 28.49], [0.64, 6.32, 48.46], [-2.14, 2.72, 48.51], [0.73, 4.0, 48.24], [2.54, 7.21, 48.17], [0.07, 1.02, 47.91], [2.9, 4.96, 47.94], [-2.99, 3.81, 46.54], [-0.77, 7.05, 46.45], [-7.82, 7.14, 46.35], [-5.39, 10.48, 46.32], [-0.57, 4.55, 46.48], [-0.57, 9.36, 46.34], [-3.63, 11.55, 46.31], [-7.11, 9.17, 46.56], [1.93, 7.59, 46.36], [-3.13, 6.34, 46.48], [0.16, 1.21, 44.83], [-6.18, 6.57, 45.13], [-4.36, 9.14, 45.11], [2.83, 4.95, 44.83], [-1.89, 10.36, 44.81], [0.28, 3.89, 44.49], [2.59, 7.13, 44.48], [-4.08, 6.99, 44.76], [0.62, 6.52, 44.24], [-2.09, 7.54, 44.25], [-3.95, 4.96, 44.23], [-2.05, 2.74, 44.24], [-5.3, 10.29, 42.73], [-7.58, 7.07, 42.73], [-0.74, 7.07, 42.73], [-3.02, 3.84, 42.73], [-3.05, 11.12, 42.73], [1.57, 3.02, 42.73], [-1.16, 4.95, 42.73], [-0.32, 9.18, 42.73], [-4.9, 7.58, 42.73], [3.42, 6.55, 42.73], [-2.09, 7.58, 41.18], [0.61, 6.56, 41.19], [-2.08, 2.74, 41.18], [-3.96, 4.94, 41.18], [0.4, 3.84, 40.86], [-1.88, 10.29, 40.86], [-4.16, 7.07, 40.86], [2.68, 7.07, 40.86], [-6.23, 6.55, 40.54], [0.19, 1.13, 40.54], [2.88, 4.94, 40.54], [-4.36, 9.19, 40.54], [-3.02, 3.84, 39.0], [-0.74, 7.07, 39.0], [-7.58, 7.07, 39.0], [-5.3, 10.29, 39.0], [-0.77, 4.67, 39.0], [-0.71, 9.47, 39.0], [-3.44, 11.4, 39.0], [-7.16, 9.18, 39.0], [1.94, 7.58, 39.0], [-3.42, 6.55, 39.0], [0.19, 1.13, 37.45], [-6.23, 6.56, 37.46], [-4.36, 9.19, 37.46], [2.88, 4.94, 37.45], [-1.88, 10.29, 37.13], [0.4, 3.84, 37.13], [2.68, 7.07, 37.13], [-4.16, 7.07, 37.13], [0.61, 6.55, 36.81], [-2.09, 7.58, 36.81], [-3.96, 4.94, 36.81], [-2.08, 2.74, 36.81], [-5.3, 10.29, 35.27], [-7.58, 7.07, 35.27], [-0.74, 7.07, 35.27], [-3.02, 3.84, 35.27], [-3.05, 11.12, 35.27], [1.57, 3.02, 35.27], [-1.16, 4.95, 35.27], [-0.32, 9.18, 35.27], [-4.9, 7.58, 35.27], [3.42, 6.55, 35.27], [-2.14, 7.41, 33.68], [0.67, 6.56, 33.73], [-2.09, 2.72, 33.76], [-3.94, 4.96, 33.72], [0.4, 3.98, 33.44], [-1.88, 10.38, 33.28], [-4.15, 7.03, 33.41], [2.67, 7.1, 33.47], [-6.23, 6.53, 33.1], [0.19, 1.18, 33.14], [2.88, 4.92, 33.16], [-4.4, 9.08, 32.94], [-3.04, 3.78, 31.69], [-0.99, 7.11, 31.36], [-7.59, 7.13, 31.7], [-5.27, 10.42, 31.65], [-0.7, 4.66, 31.51], [-0.53, 9.26, 31.88], [-3.58, 11.48, 31.83], [1.92, 2.76, 31.54], [2.15, 7.77, 31.49], [-3.5, 6.38, 31.34], [-6.33, 6.6, 30.04], [2.71, 5.11, 30.33], [0.76, 3.99, 29.76], [2.68, 7.02, 29.79], [0.63, 6.4, 29.44], [0.16, 0.55, 30.09]], "relaxed_positions_A": [[-2.28, 9.73, 7.82], [-4.56, 11.41, 7.77], [-2.29, 6.58, 7.49], [-4.56, 6.45, 9.98], [-2.28, 8.03, 10.01], [-4.56, 9.65, 9.99], [-2.28, 9.67, 12.28], [-4.56, 11.29, 12.28], [-2.28, 6.45, 12.28], [0.0, 6.45, 14.56], [-2.28, 8.06, 14.56], [-4.56, 9.67, 14.56], [-2.28, 9.67, 16.84], [-4.56, 4.84, 16.84], [-2.28, 6.45, 16.84], [-4.56, 6.45, 19.12], [-2.28, 8.06, 19.12], [0.0, 9.67, 19.12], [-2.28, 9.67, 21.4], [-4.56, 11.29, 21.4], [-2.28, 6.45, 21.4], [-4.56, 6.45, 23.68], [-2.28, 8.06, 23.68], [-4.56, 9.67, 23.68], [-2.27, 9.65, 26.0], [-4.46, 11.31, 26.06], [-2.4, 6.52, 26.05], [-4.43, 6.57, 29.57], [-2.38, 8.03, 28.41], [-4.48, 9.76, 28.53], [2.28, 3.28, 7.82], [-0.0, 4.96, 7.77], [-6.85, 6.58, 7.49], [0.0, 0.0, 9.98], [-6.84, 8.03, 10.01], [-0.0, 3.2, 9.99], [2.28, 3.22, 12.28], [0.0, 4.84, 12.28], [-6.84, 6.45, 12.28], [-4.56, 6.45, 14.56], [-6.84, 8.06, 14.56], [0.0, 3.22, 14.56], [2.28, 3.22, 16.84], [-4.56, 11.29, 16.84], [-6.84, 6.45, 16.84], [0.0, 0.0, 19.12], [-6.84, 8.06, 19.12], [-4.56, 9.67, 19.12], [2.28, 3.22, 21.4], [0.0, 4.84, 21.4], [-6.84, 6.45, 21.4], [0.0, 0.0, 23.68], [-6.84, 8.06, 23.68], [0.0, 3.22, 23.68], [2.31, 3.42, 25.84], [-0.0, 4.92, 26.04], [-6.74, 6.44, 25.92], [-7.76, 5.95, 28.79], [-6.6, 8.33, 27.96], [-0.16, 2.14, 27.26], [-2.28, 3.28, 7.82], [-4.56, 4.96, 7.77], [2.28, 6.58, 7.49], [0.0, 6.45, 9.98], [2.28, 8.03, 10.01], [-0.0, 9.65, 9.99], [-2.28, 3.22, 12.28], [-4.56, 4.84, 12.28], [2.28, 6.45, 12.28], [4.56, 6.45, 14.56], [-2.28, 1.61, 14.56], [-4.56, 3.22, 14.56], [-2.28, 3.22, 16.84], [0.0, 4.84, 16.84], [2.28, 6.45, 16.84], [0.0, 6.45, 19.12], [-2.28, 1.61, 19.12], [0.0, 3.22, 19.12], [-2.28, 3.22, 21.4], [-4.56, 4.84, 21.4], [2.28, 6.45, 21.4], [0.0, 6.45, 23.68], [2.28, 8.06, 23.68], [-4.56, 3.22, 23.68], [-2.27, 3.36, 25.75], [-4.56, 4.81, 25.95], [2.44, 6.57, 26.09], [0.07, 7.2, 27.72], [-2.42, 3.1, 28.58], [-5.03, 3.73, 28.54], [0.61, 6.32, 48.45], [-2.17, 2.72, 48.5], [0.7, 4.0, 48.23], [2.51, 7.22, 48.16], [0.04, 1.03, 47.9], [2.87, 4.97, 47.93], [-3.02, 3.82, 46.53], [-0.8, 7.06, 46.44], [-7.85, 7.15, 46.34], [-5.42, 10.48, 46.31], [-0.6, 4.56, 46.47], [-0.6, 9.37, 46.33], [-3.66, 11.55, 46.3], [-7.14, 9.18, 46.55], [1.9, 7.6, 46.35], [-3.16, 6.34, 46.47], [0.13, 1.22, 44.82], [-6.21, 6.57, 45.12], [-4.39, 9.14, 45.1], [2.8, 4.96, 44.82], [-1.92, 10.37, 44.8], [0.25, 3.89, 44.48], [2.56, 7.13, 44.47], [-4.11, 7.0, 44.75], [0.59, 6.52, 44.23], [-2.12, 7.54, 44.24], [-3.98, 4.96, 44.22], [-2.08, 2.75, 44.23], [-5.33, 10.29, 42.72], [-7.61, 7.07, 42.72], [-0.77, 7.07, 42.72], [-3.05, 3.84, 42.72], [-3.08, 11.12, 42.72], [1.54, 3.02, 42.72], [-1.19, 4.95, 42.72], [-0.35, 9.19, 42.72], [-4.93, 7.58, 42.72], [3.39, 6.55, 42.72], [-2.12, 7.58, 41.17], [0.58, 6.56, 41.18], [-2.11, 2.74, 41.18], [-3.99, 4.95, 41.18], [0.37, 3.84, 40.85], [-1.91, 10.29, 40.85], [-4.19, 7.07, 40.85], [2.65, 7.07, 40.85], [-6.26, 6.55, 40.53], [0.16, 1.13, 40.53], [2.85, 4.95, 40.53], [-4.39, 9.19, 40.53], [-3.05, 3.84, 38.99], [-0.77, 7.07, 38.99], [-7.61, 7.07, 38.99], [-5.33, 10.29, 38.99], [-0.8, 4.67, 38.99], [-0.74, 9.47, 38.99], [-3.48, 11.4, 38.99], [-7.19, 9.19, 38.99], [1.91, 7.58, 38.99], [-3.45, 6.55, 38.99], [0.16, 1.13, 37.44], [-6.26, 6.56, 37.45], [-4.39, 9.19, 37.45], [2.85, 4.95, 37.44], [-1.91, 10.29, 37.12], [0.37, 3.84, 37.12], [2.65, 7.07, 37.12], [-4.19, 7.07, 37.12], [0.58, 6.55, 36.8], [-2.12, 7.58, 36.8], [-3.99, 4.95, 36.8], [-2.11, 2.74, 36.8], [-5.33, 10.29, 35.26], [-7.61, 7.07, 35.26], [-0.77, 7.07, 35.26], [-3.05, 3.84, 35.26], [-3.08, 11.12, 35.26], [1.54, 3.02, 35.26], [-1.19, 4.95, 35.26], [-0.35, 9.19, 35.26], [-4.93, 7.58, 35.26], [3.39, 6.55, 35.26], [-2.18, 7.45, 33.69], [0.63, 6.59, 33.72], [-2.13, 2.72, 33.76], [-3.96, 4.96, 33.72], [0.36, 3.92, 33.4], [-1.96, 10.34, 33.25], [-4.19, 7.03, 33.37], [2.63, 7.1, 33.44], [-6.27, 6.54, 33.11], [0.16, 1.24, 33.16], [2.82, 4.93, 33.15], [-4.42, 9.1, 32.96], [-3.08, 3.78, 31.7], [-1.04, 7.11, 31.36], [-7.63, 7.14, 31.69], [-5.32, 10.42, 31.65], [-0.76, 4.66, 31.49], [-0.58, 9.27, 31.85], [-3.64, 11.51, 31.87], [1.87, 2.78, 31.54], [2.17, 7.79, 31.47], [-3.55, 6.38, 31.36], [-6.35, 6.61, 30.09], [2.71, 5.11, 30.29], [0.73, 4.05, 29.72], [2.67, 7.04, 29.75], [0.61, 6.45, 29.44], [0.14, 0.55, 30.07]], "largest_force_eV_per_A": 0.053}, "notes_on_the_results": {"warnings": ["In the slab of La₂Zr₂O₇, the elements' potentials have shifted from the bulk's by amounts that differ by 0.47 eV, and their mean places its edges.", "La₂Zr₂O₇'s bare levels, and so the dipole, are those of its partly filled plane, and may be far from a real surface's. So may the line-up, where the crystals hardly bond.", "The joined cell has next to no gap in r²SCAN, so the offsets depend on how the states there are filled.", "The joined cell has rearranged, moving an atom of Sc in ScAuSn by 1.5 Å and an atom of O in La₂Zr₂O₇ by 3.2 Å, and another search could end elsewhere.", "The crystals have begun to react or mix, and the values include that. These atoms have lost at least half of their shortest bonds to their own crystal, and are bonded to the other: 1 O of La₂Zr₂O₇ (from Zr to Sc)."]}, "run_times": ["structure search with the learned potential PET-MAD and D3 (200 atoms): 459 s on 16 vCPUs (Intel Xeon).", "r²SCAN+rVV10 potentials and edges of a bulk crystal in our DFT code, 2 runs (3 to 22 atoms): 4 to 9 s each on 16 vCPUs (AMD EPYC).", "HSE06 band edges of a bulk crystal in our DFT code (3 atoms): 10 s on 16 vCPUs (AMD EPYC).", "HSE06 band edges of a bulk crystal in our DFT code (22 atoms): 13 s on 60 vCPUs (AMD EPYC).", "r²SCAN+rVV10 relaxation of a slab in our DFT code, 3 runs (90 to 200 atoms): 126 to 2,026 s each on 16 vCPUs (AMD EPYC, Intel Xeon).", "r²SCAN+rVV10 single point of a slab in our DFT code, 3 runs (90 to 200 atoms): 36 to 702 s each on 16 vCPUs (AMD EPYC, Intel Xeon)."]}